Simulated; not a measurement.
{"material": "amorphous Si₆₄Mg₃₆ oxynitride with 12% N", "family": "silicate, aluminate and oxynitride glasses", "design": {"Al": 0, "Mg": 36, "Sr": 0, "La": 0, "Y": 0, "Sc": 0, "Ta": 0, "Ti": 0, "nitrogen": 12}, "nominal_atomic_percent": {"Si": 25.13, "Mg": 14.13, "O": 53.45, "N": 7.29}, "method": "One small cell of this glass, which a learned potential quenched from the melt. r²SCAN in the DFT code relaxed the atoms without spin, in a cell whose volume the potential had set, and HSE06 was run on the result. A gap lies between a cell's highest filled and lowest empty levels at Γ, so tail and defect states count. The formation energy is from the elements' crystals and O₂ and N₂ molecules, with no correction. The quench is many orders of magnitude faster than any real melt's, and the glass has no hydrogen or pores, so a deposited film may be denser or lighter. This composition may crystallise, unmix or lose nitrogen when it is really melted.", "check_against_measurements": "None of these values has been checked against measurements.", "atoms_in_the_cell": {"Mg": 11, "N": 6, "O": 44, "Si": 21}, "shows_crystalline_order": false, "formation_energy_ev_per_atom": -2.629, "r2scan_gap_ev": 3.296, "hse06_gap_ev": 4.271, "relaxation": {"converged": true, "steps": 5, "energy_change_ev": -0.104, "largest_force_left_ev_per_angstrom": 0.052}, "structure_from_the_learned_potential": {"cubic_cell_side_angstrom": 10.187, "positions_angstrom": {"Mg": [[0.754, 9.048, 8.298], [2.056, 0.577, 5.664], [8.019, 4.448, 7.635], [2.317, 3.134, 7.973], [4.484, 5.015, 8.576], [4.872, 1.867, 5.634], [1.736, 7.667, 4.253], [0.956, 6.318, 8.947], [8.344, 2.474, 1.03], [8.85, 5.199, 4.8], [7.385, 1.509, 3.764]], "N": [[0.806, 7.631, 2.295], [5.452, 2.678, 3.722], [6.52, 8.185, 2.432], [8.308, 8.933, 6.124], [3.914, 8.089, 3.84], [0.219, 2.598, 0.602]], "O": [[2.29, 7.725, 9.311], [7.371, 7.637, 8.312], [9.25, 1.129, 5.071], [0.552, 5.881, 4.809], [5.509, 8.483, 6.162], [7.846, 3.316, 2.832], [8.268, 6.09, 6.407], [8.82, 8.725, 1.07], [0.807, 0.1, 1.491], [3.369, 1.26, 4.405], [0.946, 4.377, 8.659], [7.07, 6.427, 0.513], [6.506, 9.375, 0.077], [8.688, 6.162, 2.636], [10.075, 0.253, 9.229], [6.252, 5.425, 2.89], [9.211, 9.386, 3.425], [9.975, 7.461, 7.873], [5.056, 5.955, 5.382], [3.814, 1.596, 7.367], [3.437, 4.521, 7.047], [3.01, 6.98, 5.978], [7.607, 0.763, 1.887], [3.739, 3.617, 9.615], [2.273, 9.723, 7.334], [4.238, 9.581, 9.039], [10.149, 5.592, 0.392], [4.951, 0.118, 2.608], [1.027, 4.949, 2.498], [6.384, 5.188, 8.429], [0.486, 3.256, 4.348], [6.441, 0.647, 5.3], [1.044, 2.106, 6.591], [3.674, 2.123, 1.681], [8.557, 3.788, 9.412], [5.815, 3.554, 1.143], [0.824, 9.253, 5.211], [6.461, 0.123, 7.784], [2.847, 4.625, 4.481], [5.391, 1.569, 9.784], [4.028, 8.313, 1.162], [4.869, 6.988, 9.243], [2.281, 1.164, 9.519], [8.805, 3.516, 6.089]], "Si": [[3.544, 5.403, 5.725], [1.274, 4.648, 4.053], [10.107, 3.975, 9.877], [8.528, 7.492, 7.132], [4.301, 1.549, 3.094], [6.272, 3.778, 2.725], [10.107, 9.024, 2.053], [3.757, 8.074, 9.807], [9.459, 9.646, 5.008], [3.111, 0.486, 8.283], [0.734, 1.068, 0.123], [9.988, 2.515, 5.652], [6.528, 6.592, 9.204], [4.814, 8.671, 2.577], [4.572, 2.727, 0.454], [7.129, 6.583, 2.132], [5.796, 0.137, 9.223], [0.074, 6.169, 1.96], [4.514, 7.541, 5.278], [6.7, 9.617, 6.305], [7.386, 9.396, 1.466]]}}, "structure_relaxed_by_dft": {"cubic_cell_side_angstrom": 10.187, "positions_angstrom": {"Mg": [[0.722, 9.087, 8.226], [2.046, 0.574, 5.664], [8.038, 4.442, 7.647], [2.313, 3.099, 8.001], [4.497, 4.99, 8.561], [4.855, 1.833, 5.636], [1.733, 7.652, 4.269], [0.954, 6.332, 8.947], [8.33, 2.519, 1.066], [8.847, 5.178, 4.799], [7.374, 1.523, 3.775]], "N": [[0.811, 7.636, 2.318], [5.454, 2.678, 3.731], [6.535, 8.209, 2.436], [8.297, 8.922, 6.116], [3.922, 8.082, 3.856], [0.203, 2.599, 0.584]], "O": [[2.306, 7.712, 9.325], [7.408, 7.619, 8.326], [9.233, 1.131, 5.068], [0.542, 5.881, 4.815], [5.51, 8.444, 6.178], [7.853, 3.349, 2.886], [8.244, 6.081, 6.397], [8.829, 8.738, 1.059], [0.805, 0.1, 1.478], [3.361, 1.257, 4.4], [0.955, 4.384, 8.647], [7.05, 6.401, 0.506], [6.536, 9.406, 0.073], [8.683, 6.173, 2.61], [10.077, 0.268, 9.205], [6.236, 5.445, 2.881], [9.211, 9.396, 3.421], [9.995, 7.459, 7.828], [5.054, 5.921, 5.388], [3.818, 1.595, 7.363], [3.46, 4.467, 7.03], [3.011, 6.95, 5.961], [7.594, 0.778, 1.902], [3.753, 3.637, 9.636], [2.298, 9.715, 7.333], [4.239, 9.59, 9.061], [10.162, 5.614, 0.383], [4.938, 0.128, 2.608], [1.013, 4.942, 2.494], [6.379, 5.183, 8.406], [0.45, 3.268, 4.352], [6.423, 0.616, 5.292], [1.039, 2.091, 6.585], [3.688, 2.155, 1.687], [8.568, 3.844, 9.426], [5.861, 3.531, 1.156], [0.8, 9.25, 5.247], [6.455, 0.116, 7.783], [2.824, 4.622, 4.475], [5.412, 1.589, 9.786], [4.043, 8.296, 1.177], [4.87, 6.98, 9.22], [2.274, 1.202, 9.483], [8.788, 3.499, 6.1]], "Si": [[3.541, 5.37, 5.722], [1.251, 4.646, 4.055], [10.121, 3.982, 9.87], [8.537, 7.482, 7.119], [4.287, 1.561, 3.095], [6.28, 3.794, 2.741], [10.116, 9.027, 2.046], [3.771, 8.063, 9.823], [9.451, 9.658, 4.998], [3.112, 0.484, 8.288], [0.717, 1.076, 0.118], [9.981, 2.509, 5.657], [6.529, 6.581, 9.189], [4.823, 8.683, 2.593], [4.593, 2.744, 0.468], [7.13, 6.593, 2.122], [5.793, 0.147, 9.23], [0.088, 6.18, 1.948], [4.513, 7.51, 5.284], [6.687, 9.593, 6.309], [7.405, 9.416, 1.469]]}}, "run_times": ["a learned potential's quench at 7 K/ps in LAMMPS, 4 melts to a run, 4 runs (398 to 402 atoms): 3,398 to 5,217 s each on 4 vCPUs (AMD EPYC).", "a learned potential's quench of 6 small cells in LAMMPS (79 atoms): 239 s on 4 vCPUs (AMD EPYC).", "r²SCAN relaxation, 6 runs (79 to 82 atoms): 17 to 56 s each on 16 vCPUs (AMD EPYC, Intel Xeon).", "r²SCAN single point, 6 runs (79 to 82 atoms): 6 to 11 s each on 16 vCPUs (Intel Xeon).", "HSE06 single point, 6 runs (79 to 82 atoms): 19 to 32 s each on 16 vCPUs (Intel Xeon)."]}